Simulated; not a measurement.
{"formula": "Rb2Pd3ZrS6", "space_group": "Fmmm", "property": "effective masses", "method": {"name": "r²SCAN without spin–orbit coupling or phonons, as the bare bands' conductivity masses, averaged over each edge's carriers at 300 K", "program": "The DFT code and BoltzTraP2 26.3.1", "known_error": "In our tests against HSE06 with spin–orbit coupling, r²SCAN's mean masses were 8% off for the electrons of 12 semiconductors and 13% off for the holes of nine, which were mostly too light."}, "notes": ["A carrier's mass is the harmonic mean over directions.", "The distance to the next band is the least at one k-point, among the states within 0.1 eV of the edge.", "Values are capped at 50 mₑ. A heavier mass is only rough, and the interpolation's noise can make it far too light.", "Coordinates of k are in the reciprocal axes of the conventional cell.", "The remaining notes are on the crystal's structure and ground state.", "The gap in r²SCAN is typically 20 to 30% too narrow, by our tests."], "structure": {"cell": {"a": 9.7, "b": 14.532, "c": 16.763}, "sites": [["Rb", "8f", 0.25, 0.25, 0.25], ["Rb", "8h", 0, 0.1965, 0], ["Pd", "8g", 0.33, 0, 0], ["Pd", "16n", 0.1645, 0, 0.1613], ["Zr", "8i", 0, 0, 0.3328], ["S", "16m", 0, 0.1059, 0.2074], ["S", "32p", 0.1822, 0.1072, 0.396]], "relaxed_in": "r²SCAN", "starting_structure": "a guess, made by putting other elements into another crystal's structure, and relaxing or resizing it with learned potentials"}, "values": {"electron_mass_mₑ": 0.89, "electron_masses_by_direction_mₑ": {"along c": 0.74, "along a": 0.75, "along b": 1.5}, "electron_density_of_states_mass_mₑ": 1.2, "effective_density_of_conduction_states_at_300_K_per_cm3": 3.3e+19, "conduction_bottom_at": "zone-boundary point k = (0, 1, 1)", "distance_to_the_next_conduction_band_eV": 0.14, "hole_mass_mₑ": 2.2, "hole_masses_by_direction_mₑ": {"along a": 1.3, "along c": 1.8, "along b": "over 50"}, "hole_density_of_states_mass_mₑ": 5.6, "effective_density_of_valence_states_at_300_K_per_cm3": 3.3e+20, "valence_top_at": "near k = (0.67, 0, 0)", "distance_to_the_next_valence_band_eV": 0.08}, "ground_state": {"method": "r²SCAN", "program": "dft", "energy_above_hull_meV_per_atom": 0, "magnetic_order": "none"}, "notes_on_the_results": {"notes": ["Holes, whose edge lies at a point near k = (0.67, 0, 0): 1.28 mₑ along a, 1.79 along c and 220 along b, with a harmonic mean of 2.23. Their density-of-states mass, with all bands and valleys, is 5.58 mₑ. At the edge's own wavevector, the next band lies 0.33 eV lower. Among the states within 0.1 eV of the edge, that vertical distance falls to about 0.08 eV."]}, "run_times": {"this_property": ["r²SCAN single point with band energies, 5 runs (24 atoms, 16 k-points): from 19 s (bands at 24 k-points) to 1.8 min (bands at 320 k-points) on 16 vCPUs, summing to 4.4 min.", "BoltzTraP2, band interpolation and Boltzmann transport (24 atoms, 7 bands, 409 irreducible k-points): 4 s on 4 vCPUs (Intel Xeon).", "Together these used 71 vCPU-minutes."]}}